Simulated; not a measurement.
{"formula": "SrRh6Ge3Si", "space_group": "P-6m2", "property": "Bader charges", "method": {"name": "r²SCAN, with Bader's analysis of the density", "program": "our DFT code", "known_error": "In our tests on over 100 crystals, our DFT code's and VASP's mean charges of an element differed by 0.01 e in the median, and by about 0.3 e at most, in perchlorates, where our DFT code's match a calculation with all the electrons."}, "notes": ["Sites are numbered by element in the order of the structure's list, and are given only where an element's atoms differ by 0.05 e or more.", "A Bader charge is not an oxidation state: in a salt it's usually smaller, and in an alloy it also counts how the atoms share the space.", "Our own script averages the atoms' charges, and gives any maximum of the density on a bond between two like atoms of a non-metal or metalloid to those atoms.", "Electrons between the atoms, as in an electride, count as an atom's unless the density has a maximum there."], "structure": {"cell": {"a": 7.15, "c": 3.833}, "sites": [["Sr", "1a", 0, 0, 0], ["Rh", "3j", 0.5307, 0.4693, 0], ["Rh", "3k", 0.2049, 0.7951, 0.5], ["Ge", "3k", 0.8005, 0.1995, 0.5], ["Si", "1c", "1/3", "2/3", 0]], "relaxed_in": "r²SCAN", "starting_structure": "a guess, made by putting other elements into another crystal's structure, and relaxing or resizing it with learned potentials"}, "values": {"mean_charges_e": {"Sr": 1.36, "Rh": -0.48, "Ge": 0.2, "Si": 0.93}, "charges_of_unlike_sites_e": {"Rh1": -0.45, "Rh2": -0.51}, "mean_basin_volumes_Å3": {"Sr": 16.3, "Rh": 16.8, "Ge": 14.4, "Si": 9.4}}, "ground_state": {"method": "r²SCAN", "program": "our DFT code", "energy_above_hull_meV_per_atom": 0, "magnetic_order": "none"}, "run_times": {"this_property": ["Our DFT code, r²SCAN single point with Bader charges (11 atoms, 637 k-points): 53 s on 4 vCPUs (AMD EPYC)."]}}